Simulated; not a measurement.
{"subject": "Diffusion of H along the coincidence interface of Ir(111) with β-Si3N4(0001)", "series": ["Solutes and the host's own atoms diffusing along the coincidence interface of Ir(111) with β-Si3N4(0001), in which the moving element changes", "Diffusion of H along interfaces of Ir (fcc), in which the liner or cap changes"], "method": "Plane-wave PAW r²SCAN, at a cutoff of 570 eV, with no spin–orbit coupling, zero-point energy, tunnelling or entropy. The periodic cell has 293 sites and one defect, 13.6 Å from its images. Its size is fixed, as are the atoms at its second interface, 10.9 Å away through the Ir and 12.0 Å on the other side. The perfect crystal's cell has 108 sites, and meshes that are about as dense. A learned potential proposed the defect's forms and the hops between them, some of several atoms at once, from 4.4 Å into the Ir, where heights are negative, to 1.0 Å beyond the interface. The guest wasn't tried on the sites of the Si3N4 or inside that, where it may lie lower. An optimiser of ours then relaxed on r²SCAN's forces the forms that might be lowest, and the forms and saddles of the lowest routes, aiming at 0.03 eV/Å, on 2 k-points and with a Gaussian smearing of 0.25 eV. Those runs had no spin. Hops in which atoms pass from site to site in a ring round the cell were left out. Each relaxed hop was traced from end to end, in steps that move no atom by more than about 0.7 Å, so a short one may have no points but its ends and its top. No frequencies were calculated. Each energy is a single point on 16 k-points, with a search for lower electronic states, extrapolated from a smearing of 0.15 eV. There the program solves a few k-points and interpolates to the rest, and the search's trials take a coarser mesh. The other methods are such single points on r²SCAN's deciding structures, on 16 k-points, scaled to their own volume of Ir: PBEsol (480 eV, lengths × 0.9959) and RPBE (480 eV, lengths × 1.011). Lengths, charges and moments are r²SCAN's. A route is a chain of hops that carries H on without end, at least partly along the named direction, and its migration barrier is its highest point over that defect's lowest form. Each activation energy counts from the lowest state in its own cell, so where the interface binds the mover it can have a higher one than the crystal and still carry more. An activation energy adds the cost of forming that defect from the lowest state of H in the same cell, with the host's atoms taken from or given to the perfect crystal. H was made to travel only as an interstitial.", "known_errors": "In random cases without a gap, a second search, twice as hard and on another potential, changed the easiest direction's value by 0.03 eV on average (2% of the mean value), and by over 0.1 eV in 4 of 32, and the other direction's by 0.02 eV on average (1% of the mean value), and by over 0.1 eV in 3 of 32. In tests, mostly of metals' grain boundaries, a new search in a cell of about twice the area changed the easiest direction's value by 0.15 eV on average (8% of the mean value), and by over 0.1 eV in 7 of 12, and the other direction's by 0.13 eV on average (6% of the mean value), and by over 0.1 eV in 3 of 11. One ordered boundary or interface at 0 K isn't a real one, which is more disordered and has many routes.", "lab_check": "This sort missed its lab check, of activation energies along wires' interfaces. Differences between liners or caps were off by 0.39 eV, or 128% of their measured size. Real liners and caps are often amorphous, and ours are crystals.", "clean_interface": {"method": "r²SCAN", "surface_cells_of_wire_and_partner": [25, 3], "angle_between_their_shortest_lattice_vectors_deg": 30.0, "wire_strain_percent": 0, "partner_principal_strains_percent": [3.2, 3.2], "wire_thickness_A": 10.9, "partner_thickness_A": 12.0, "wire_atoms_in_a_full_layer": 25, "wire_atoms_added_at_the_interface": 0, "wires_outer_layers": [{"atoms": 25, "spacing_from_the_partners_first_layer_A": 2.03}], "pairs_across_the_interface": {"Ir-N": {"shortest_A": 2.04, "within_2.54_A": {"pairs_per_nm2": 9.4, "mean_A": 2.15}}, "Ir-Si": {"shortest_A": 2.26, "within_3.02_A": {"pairs_per_nm2": 13.7, "mean_A": 2.55}}}, "work_of_parting_one_layer_within_the_wire_J_m2": 4.24, "found_by": "learned potentials' searches over translations and the number of the wire's atoms, with the lowest forms relaxed in r²SCAN. The orientation and termination were chosen, and the interface was kept sharp."}, "doubts": ["Some of these results are doubtful; see the notes after them."], "in_the_perfect_crystal": [{"defect": "H on a site", "searched": {"PET-MAD": {"starts": 5, "forms": 1}, "r²SCAN": {"forms": 1}}, "forms": [{"form": "A", "H": {"neighbours_A": {"Ir": [1.84, 1.84, 1.84]}, "next_atom_beyond_those_A": 2.98, "Voronoi_volume_A3": 12.5, "from_the_nearest_Ir_site_A": 1.27, "Bader_charge_e": -0.08}, "over_the_lowest_form_eV": {"r²SCAN": 0.0}}], "lowest_form_over_the_lowest_state_of_H_here_eV": {"r²SCAN": 0.68, "PBEsol": 0.99, "RPBE": 0.7}}, {"defect": "H as an interstitial", "searched": {"PET-MAD": {"starts": 23, "forms": 2, "paths": 8}, "r²SCAN": {"forms": 2, "paths": 1}}, "forms": [{"form": "A", "H": {"neighbours_A": {"Ir": [1.95, 1.96, 1.96, 1.98, 1.98, 1.98]}, "next_atom_beyond_those_A": 3.32, "Voronoi_volume_A3": 7.6, "Bader_charge_e": -0.02}, "over_the_lowest_form_eV": {"r²SCAN": 0.0}}, {"form": "B", "H": {"neighbours_A": {"Ir": [1.77, 1.77, 1.77, 1.77]}, "next_atom_beyond_those_A": 3.19, "Voronoi_volume_A3": 8.7, "Bader_charge_e": -0.19}, "over_the_lowest_form_eV": {"r²SCAN": 0.16}}], "lowest_form_over_the_lowest_state_of_H_here_eV": {"r²SCAN": 0.0, "PBEsol": 0.0, "RPBE": 0.0}, "main_hops": [{"hop": 1, "between_forms": ["A", "B"], "atoms_that_move_A": [["H", 1.65]], "H_at_the_top": {"neighbours_A": {"Ir": [1.69, 1.7, 1.7]}, "next_atom_beyond_those_A": 2.22, "Voronoi_volume_A3": 8.5, "Bader_charge_e": -0.14}, "top_over_its_two_ends_eV": {"r²SCAN": [0.3, 0.14]}, "top_over_the_lowest_form_eV": {"r²SCAN": 0.3}}], "lowest_route_in_any_direction": {"hops_in_a_repeat": 2, "repeat_A": 2.72, "highest_hop": 1, "migration_barrier_eV": {"r²SCAN": 0.3, "PBEsol": 0.43, "RPBE": 0.31}}}], "at_the_interface": [{"defect": "H on a site", "searched": {"PET-MAD": {"starts": 66, "forms": 52}, "r²SCAN": {"forms": 6}}, "forms": [{"form": "A", "H": {"height_A": 0.95, "neighbours_A": {"N": [1.02]}, "next_atom_beyond_those_A": 2.25, "Voronoi_volume_A3": 15.5, "from_the_nearest_Ir_site_A": 2.4, "Bader_charge_e": 0.4}, "host_atoms_well_off_their_sites": 1, "over_the_lowest_form_eV": {"r²SCAN": 0.0}}, {"form": "B", "H": {"height_A": 0.3, "neighbours_A": {"N": [1.02]}, "next_atom_beyond_those_A": 2.31, "Voronoi_volume_A3": 13.3, "from_the_nearest_Ir_site_A": 1.43, "Bader_charge_e": 0.39}, "over_the_lowest_form_eV": {"r²SCAN": 0.06}}, {"form": "C", "H": {"height_A": 0.33, "neighbours_A": {"N": [1.03]}, "next_atom_beyond_those_A": 2.32, "Voronoi_volume_A3": 12.7, "from_the_nearest_Ir_site_A": 1.45, "Bader_charge_e": 0.4}, "over_the_lowest_form_eV": {"r²SCAN": 0.07}}, {"form": "D", "H": {"height_A": -1.63, "neighbours_A": {"Ir": [1.72, 1.75]}, "next_atom_beyond_those_A": 2.43, "Voronoi_volume_A3": 11.4, "from_the_nearest_Ir_site_A": 0.88, "Bader_charge_e": -0.07}, "over_the_lowest_form_eV": {"r²SCAN": 0.16}}]}, {"defect": "H as an interstitial", "searched": {"PET-MAD": {"starts": 224, "forms": 108, "paths": 313}, "r²SCAN": {"forms": 13, "paths": 10, "further_tops_looked_at": 14}}, "forms": [{"form": "A", "H": {"height_A": 1.36, "neighbours_A": {"N": [1.03]}, "next_atom_beyond_those_A": 2.05, "Voronoi_volume_A3": 9.9, "Bader_charge_e": 0.42}, "atoms_between_sites": ["H", "Si"], "host_atoms_well_off_their_sites": 1, "over_the_lowest_form_eV": {"r²SCAN": 0.0}}, {"form": "B", "H": {"height_A": 1.01, "neighbours_A": {"N": [1.02]}, "next_atom_beyond_those_A": 2.27, "Voronoi_volume_A3": 10.5, "Bader_charge_e": 0.38}, "antisites": ["H on N"], "atoms_between_sites": ["Si"], "host_atoms_well_off_their_sites": 1, "over_the_lowest_form_eV": {"r²SCAN": 0.05}}, {"form": "C", "H": {"height_A": 1.32, "neighbours_A": {"N": [1.03]}, "next_atom_beyond_those_A": 2.18, "Voronoi_volume_A3": 12.6, "Bader_charge_e": 0.4}, "atoms_between_sites": ["H", "Si"], "host_atoms_well_off_their_sites": 1, "over_the_lowest_form_eV": {"r²SCAN": 0.26}}, {"form": "D", "H": {"height_A": 1.32, "neighbours_A": {"N": [1.03]}, "next_atom_beyond_those_A": 2.18, "Voronoi_volume_A3": 12.6, "Bader_charge_e": 0.4}, "atoms_between_sites": ["H", "Si"], "host_atoms_well_off_their_sites": 1, "over_the_lowest_form_eV": {"r²SCAN": 0.26}}, {"form": "E", "H": {"height_A": 0.69, "neighbours_A": {"N": [1.03]}, "next_atom_beyond_those_A": 2.15, "Voronoi_volume_A3": 9.9, "Bader_charge_e": 0.37}, "atoms_between_sites": ["H", "Si"], "host_atoms_well_off_their_sites": 1, "over_the_lowest_form_eV": {"r²SCAN": 0.41}}, {"form": "F", "H": {"height_A": 0.39, "neighbours_A": {"Ir": [1.57]}, "next_atom_beyond_those_A": 2.01, "Voronoi_volume_A3": 12.7, "Bader_charge_e": -0.02}, "atoms_between_sites": ["H", "Si"], "host_atoms_well_off_their_sites": 1, "over_the_lowest_form_eV": {"r²SCAN": 0.76}}, {"form": "G", "H": {"height_A": -0.16, "neighbours_A": {"Ir": [1.81, 1.83, 1.84]}, "next_atom_beyond_those_A": 2.41, "Voronoi_volume_A3": 10.1, "Bader_charge_e": -0.09}, "atoms_between_sites": ["H", "Si"], "host_atoms_well_off_their_sites": 1, "over_the_lowest_form_eV": {"r²SCAN": 0.77}}, {"form": "H", "H": {"height_A": -0.07, "neighbours_A": {"Ir": [1.7, 1.83, 2.06]}, "next_atom_beyond_those_A": 2.45, "Voronoi_volume_A3": 11.7, "Bader_charge_e": -0.09}, "atoms_between_sites": ["H", "Si"], "host_atoms_well_off_their_sites": 1, "over_the_lowest_form_eV": {"r²SCAN": 0.86}}], "lowest_form_over_the_lowest_state_of_H_here_eV": {"r²SCAN": 0.0, "PBEsol": 0.0, "RPBE": 0.0}, "main_hops": [{"hop": 1, "between_forms": ["F", "E"], "atoms_that_move_A": [["H", 1.65]], "H_at_the_top": {"height_A": 0.28, "neighbours_A": {"N": [1.56], "Ir": [1.67]}, "next_atom_beyond_those_A": 2.3, "Voronoi_volume_A3": 10.9, "Bader_charge_e": 0.14}, "top_over_its_two_ends_eV": {"r²SCAN": [0.43, 0.78]}, "top_over_the_lowest_form_eV": {"r²SCAN": 1.18}}, {"hop": 2, "between_forms": ["E", "D"], "atoms_that_move_A": [["H", 3.82]], "H_at_the_top": {"height_A": 0.6, "neighbours_A": {"N": [1.03]}, "next_atom_beyond_those_A": 1.93, "Voronoi_volume_A3": 10.9, "Bader_charge_e": 0.31}, "top_over_its_two_ends_eV": {"r²SCAN": [0.85, 1.0]}, "top_over_the_lowest_form_eV": {"r²SCAN": 1.26}}, {"hop": 3, "between_forms": ["G", "H"], "atoms_that_move_A": [["H", 3.85]], "H_at_the_top": {"height_A": -0.02, "neighbours_A": {"Ir": [1.64, 1.84], "Si": [1.96], "N": [2.09]}, "next_atom_beyond_those_A": 2.32, "Voronoi_volume_A3": 10.0, "Bader_charge_e": -0.06}, "top_over_its_two_ends_eV": {"r²SCAN": [0.54, 0.45]}, "top_over_the_lowest_form_eV": {"r²SCAN": 1.31}}, {"hop": 4, "between_forms": ["C", "H"], "atoms_that_move_A": [["H", 1.62]], "H_at_the_top": {"height_A": 0.51, "neighbours_A": {"N": [1.48]}, "next_atom_beyond_those_A": 1.85, "Voronoi_volume_A3": 11.3, "Bader_charge_e": 0.21}, "top_over_its_two_ends_eV": {"r²SCAN": [1.06, 0.47]}, "top_over_the_lowest_form_eV": {"r²SCAN": 1.32}}], "lowest_route_along_[-101]": {"hops_in_a_repeat": 10, "repeat_A": {"[-101]": 6.8, "[1-21]": 11.77}, "highest_hop": 4, "migration_barrier_eV": {"r²SCAN": 1.32, "PBEsol": 1.24, "RPBE": 1.26}}, "lowest_route_along_[1-21]": {"hops_in_a_repeat": 10, "repeat_A": {"[-101]": 6.8, "[1-21]": 11.77}, "highest_hop": 4, "migration_barrier_eV": {"r²SCAN": 1.32, "PBEsol": 1.24, "RPBE": 1.26}}}], "result": {"in the perfect crystal": {"carried_in_r²SCAN_by": "H as an interstitial", "activation_energy_eV": {"r²SCAN": 0.3, "PBEsol": 0.43, "RPBE": 0.31}}, "along [-101]": {"carried_in_r²SCAN_by": "H as an interstitial", "activation_energy_eV": {"r²SCAN": 1.32, "PBEsol": 1.24, "RPBE": 1.26}}, "along [1-21]": {"carried_in_r²SCAN_by": "H as an interstitial", "activation_energy_eV": {"r²SCAN": 1.32, "PBEsol": 1.24, "RPBE": 1.26}}, "segregation_energy_eV_negative_if_bound": {"r²SCAN": -2.03, "PBEsol": -1.84, "RPBE": -1.89}, "easiest_direction_less_the_perfect_crystal_eV": {"r²SCAN": 1.02, "PBEsol": 0.81, "RPBE": 0.95}, "with_the_segregation_energy_counted": {"about": "That difference plus the segregation energy is the change in the activation energy of the flux of H, while it's dilute and in equilibrium with the perfect crystal. A strongly bound one soon fills its sites, and then gains less."}, "log10_rates": {"about": "The common logarithm of (kT/h) exp(−E/kT), per second, with that activation energy as E. The prefactor is assumed, and entropies and correlation are left out, so it may be off by a few powers of ten.", "at_100_C": {"easiest direction": {"r²SCAN": -4.9, "PBEsol": -3.9, "RPBE": -4.1, "spread": 1.0}, "perfect crystal": {"r²SCAN": 8.8, "PBEsol": 7.1, "RPBE": 8.7, "spread": 1.7}}, "at_400_C": {"easiest direction": {"r²SCAN": 3.3, "PBEsol": 3.9, "RPBE": 3.7, "spread": 0.6}, "perfect crystal": {"r²SCAN": 10.9, "PBEsol": 9.9, "RPBE": 10.8, "spread": 1.0}}}}, "structures": {"of": "H as an interstitial, at the interface, relaxed in r²SCAN", "cell_A": [[13.5935, 0.0, 0.0], [-6.7967, 11.7723, 0.0], [-0.6622, -0.2067, 22.9038]], "interface_at_z_A": 11.45, "symbols": "Ir Ir Ir Ir Ir Ir Ir Ir Ir Ir Ir Ir Ir Ir Ir Ir Ir Ir Ir Ir Ir Ir Ir Ir Ir Si Si Si N N N N Si Si Si N N N N Si Si Si N N N N Si Si Si N N N N Si Si Si N N N N Si Si Si N N N N Ir Ir Ir Ir Ir Ir Ir Ir Ir Ir Ir Ir Ir Ir Ir Ir Ir Ir Ir Ir Ir Ir Ir Ir Ir Ir Ir Ir Ir Ir Ir Ir Ir Ir Ir Ir Ir Ir Ir Ir Ir Ir Ir Ir Ir Ir Ir Ir Ir Ir Ir Ir Ir Ir Ir Ir Ir Ir Ir Ir Ir Ir Ir Ir Ir Ir Ir Ir Ir Ir Ir Ir Ir Ir Ir Ir Ir Ir Ir Ir Ir Ir Ir Ir Ir Ir Ir Ir Ir Ir Ir Ir Ir Ir Ir Ir Ir Ir Ir Ir Si Si Si N N N N Si Si Si N N N N Si Si Si N N N N Si Si Si N N N N Si Si Si N N N N Si Si Si N N N N Si Si Si N N N N Si Si Si N N N N Si Si Si N N N N Si Si Si N N N N Si Si Si N N N N Si Si Si N N N N Si Si Si N N N N Si Si Si N N N N Si Si Si N N N N Si Si Si N N N N Si Si Si N N N N Si Si Si N N N N H", "lowest_form_A": [[-5.7, 11.15, 1.58], [-0.18, 1.79, 1.44], [-1.62, 4.13, 1.64], [-2.97, 6.34, 1.38], [-4.31, 8.73, 1.58], [-3.0, 11.2, 1.44], [2.47, 1.74, 1.69], [0.95, 4.2, 1.37], [-0.32, 6.56, 1.46], [-1.6, 8.89, 1.68], [-0.25, 11.19, 1.43], [5.17, 1.8, 1.44], [3.69, 4.16, 1.59], [2.48, 6.6, 1.52], [1.13, 8.88, 1.57], [2.54, 11.29, 1.57], [7.84, 1.79, 1.68], [6.49, 4.16, 1.58], [5.15, 6.51, 1.66], [3.84, 8.86, 1.64], [5.26, 11.12, 1.53], [10.74, 1.87, 1.39], [9.22, 4.05, 1.47], [7.77, 6.46, 1.53], [6.52, 8.82, 1.66], [5.61, 6.45, 21.14], [5.18, 9.52, 21.12], [2.74, 7.61, 21.11], [4.51, 7.86, 21.19], [11.26, 1.14, 21.0], [6.98, 1.46, 20.96], [1.95, 9.21, 21.02], [-1.27, 10.36, 20.98], [5.24, 1.58, 21.0], [2.8, -0.15, 21.0], [4.52, 0.0, 20.96], [4.64, 4.96, 21.06], [0.15, 5.29, 21.01], [2.03, 1.41, 20.97], [-1.24, 2.53, 21.11], [-1.59, 5.54, 21.11], [9.57, 3.73, 21.11], [-2.28, 3.93, 21.22], [-2.25, 8.92, 20.96], [6.96, 9.41, 21.05], [8.92, 5.37, 21.01], [7.89, 1.44, 22.43], [1.34, 10.04, 22.41], [10.64, 0.28, 22.38], [8.87, -0.08, 22.37], [2.16, 6.59, 22.36], [6.79, 6.45, 22.38], [4.59, 10.53, 22.36], [1.22, 5.18, 22.38], [1.6, 2.21, 22.44], [4.23, 4.0, 22.45], [2.43, 3.82, 22.38], [-4.42, 10.78, 22.41], [-0.33, 10.41, 22.4], [4.72, 2.36, 22.41], [-5.6, 9.54, 22.44], [8.48, 6.34, 22.39], [-2.73, 8.15, 22.43], [-4.55, 8.06, 22.38], [9.01, 2.8, 22.5], [-0.15, 2.51, 22.5], [-2.12, 6.49, 22.5], [-4.34, 10.4, 3.75], [1.07, 1.0, 3.8], [-0.28, 3.36, 3.78], [-1.62, 5.73, 3.79], [-2.97, 8.05, 3.82], [-1.63, 10.47, 3.75], [3.86, 0.98, 3.74], [2.42, 3.36, 3.82], [1.07, 5.71, 3.63], [-0.26, 8.07, 3.79], [1.1, 10.45, 3.74], [6.49, 0.98, 3.75], [5.14, 3.35, 3.75], [3.77, 5.72, 3.78], [2.43, 8.09, 3.78], [3.83, 10.46, 3.77], [9.26, 1.04, 3.82], [7.9, 3.38, 3.78], [6.52, 5.69, 3.79], [5.16, 8.07, 3.83], [6.54, 10.43, 3.8], [11.97, 1.03, 3.64], [10.61, 3.37, 3.8], [9.27, 5.7, 3.65], [7.9, 8.04, 3.77], [-3.0, 9.64, 5.98], [2.42, 0.23, 5.98], [1.05, 2.58, 5.98], [-0.26, 4.93, 5.96], [-1.62, 7.3, 6.0], [-0.28, 9.66, 5.99], [5.16, 0.23, 6.0], [3.8, 2.58, 5.96], [2.44, 4.95, 5.96], [1.11, 7.3, 5.99], [2.44, 9.65, 5.97], [7.88, 0.23, 5.98], [6.54, 2.58, 5.97], [5.15, 4.92, 5.96], [3.79, 7.29, 6.01], [5.17, 9.64, 6.03], [10.62, 0.22, 5.99], [9.26, 2.61, 6.0], [7.88, 4.95, 5.98], [6.52, 7.28, 6.02], [-5.71, 9.64, 5.98], [-0.3, 0.22, 6.0], [-1.64, 2.56, 5.97], [-3.0, 4.96, 5.98], [-4.37, 7.28, 5.96], [-1.64, 8.91, 8.24], [-3.02, 11.22, 8.12], [2.41, 1.81, 8.17], [1.08, 4.18, 8.18], [-0.27, 6.51, 8.16], [1.08, 8.86, 8.16], [-0.26, 11.23, 8.24], [5.18, 1.82, 8.16], [3.8, 4.16, 8.18], [2.4, 6.51, 8.35], [3.78, 8.85, 8.2], [2.45, 11.22, 8.17], [7.9, 1.82, 8.18], [6.53, 4.15, 8.17], [5.14, 6.48, 8.18], [6.51, 8.86, 8.22], [5.15, 11.18, 8.32], [10.63, 1.81, 8.21], [9.26, 4.18, 8.22], [7.9, 6.54, 8.26], [-4.36, 8.84, 8.22], [-5.75, 11.23, 8.21], [-0.3, 1.78, 8.25], [-1.62, 4.18, 8.16], [-3.05, 6.56, 8.2], [-0.26, 8.09, 10.38], [-1.64, 10.64, 10.48], [3.78, 1.05, 10.25], [2.42, 3.36, 10.31], [0.95, 5.66, 10.57], [2.34, 8.0, 10.67], [1.16, 10.41, 10.4], [6.73, 1.03, 10.41], [5.23, 3.3, 10.44], [3.8, 5.56, 10.47], [5.08, 7.99, 10.33], [3.79, 10.36, 10.67], [9.28, 1.03, 10.32], [7.93, 3.38, 10.42], [6.52, 5.69, 10.38], [7.83, 8.13, 10.5], [6.55, 10.44, 10.49], [11.89, 0.95, 10.47], [10.68, 3.43, 10.41], [9.21, 5.82, 10.52], [-2.98, 8.18, 10.53], [-4.37, 10.47, 10.32], [1.13, 1.07, 10.5], [-0.24, 3.29, 10.42], [-1.68, 5.85, 10.26], [5.79, 6.28, 12.47], [5.27, 9.5, 12.43], [3.24, 6.88, 12.51], [4.79, 7.8, 12.47], [11.58, 1.07, 12.51], [6.79, 1.11, 12.6], [2.25, 9.65, 11.99], [-0.85, 9.34, 12.26], [5.18, 1.85, 12.34], [-4.16, 11.51, 12.4], [4.32, 0.28, 12.11], [4.26, 5.38, 12.64], [0.15, 5.38, 12.53], [1.7, 1.18, 12.51], [-1.17, 2.56, 12.5], [-1.57, 5.48, 12.51], [9.36, 3.74, 12.43], [-2.4, 3.84, 12.5], [-2.38, 8.66, 12.48], [7.04, 9.29, 12.35], [9.0, 5.4, 12.53], [8.03, 1.38, 13.85], [1.69, 10.14, 13.67], [10.9, 0.18, 13.79], [9.11, 0.0, 13.72], [2.25, 6.72, 13.92], [6.63, 6.27, 13.95], [4.78, 10.32, 13.88], [1.17, 5.3, 13.88], [1.48, 2.25, 13.81], [3.93, 4.15, 13.87], [2.22, 3.87, 13.76], [-4.49, 10.64, 13.87], [-0.12, 10.04, 13.7], [4.75, 2.6, 13.85], [-5.56, 9.27, 13.8], [8.37, 6.2, 13.88], [-2.87, 7.91, 13.89], [-4.6, 7.82, 13.86], [8.94, 2.85, 13.87], [-0.22, 2.59, 13.95], [-2.1, 6.33, 13.94], [5.57, 6.37, 15.33], [5.27, 9.44, 15.3], [2.78, 7.64, 15.29], [4.54, 7.81, 15.26], [11.34, 1.01, 15.28], [7.03, 1.4, 15.28], [2.11, 9.28, 15.18], [-1.2, 10.24, 15.16], [5.26, 1.62, 15.24], [-4.01, 11.56, 15.26], [4.58, -0.03, 15.12], [4.5, 4.96, 15.33], [0.2, 5.35, 15.34], [2.04, 1.4, 15.27], [-1.24, 2.47, 15.33], [-1.57, 5.5, 15.35], [9.53, 3.71, 15.31], [-2.3, 3.88, 15.31], [-2.26, 8.83, 15.26], [7.02, 9.28, 15.27], [8.84, 5.33, 15.33], [8.02, 1.41, 16.72], [1.56, 10.13, 16.64], [10.83, 0.16, 16.71], [9.06, -0.02, 16.68], [2.24, 6.81, 16.74], [6.56, 6.38, 16.76], [4.76, 10.32, 16.73], [1.22, 5.36, 16.74], [1.54, 2.28, 16.71], [4.02, 4.09, 16.75], [2.26, 3.91, 16.72], [-4.53, 10.71, 16.7], [-0.22, 10.27, 16.62], [4.77, 2.47, 16.7], [-5.58, 9.27, 16.71], [8.34, 6.21, 16.75], [-2.77, 8.01, 16.72], [-4.54, 7.83, 16.74], [9.04, 2.86, 16.75], [-0.23, 2.45, 16.76], [-2.05, 6.39, 16.77], [5.57, 6.41, 18.2], [5.24, 9.46, 18.19], [2.76, 7.66, 18.18], [4.52, 7.84, 18.2], [11.33, 1.03, 18.15], [7.02, 1.44, 18.15], [2.02, 9.27, 18.12], [-1.22, 10.32, 18.09], [5.25, 1.61, 18.14], [-4.03, 11.58, 18.14], [4.53, -0.01, 18.09], [4.54, 4.96, 18.18], [0.22, 5.38, 18.18], [2.02, 1.42, 18.15], [-1.23, 2.47, 18.2], [-1.55, 5.53, 18.21], [9.55, 3.73, 18.2], [-2.27, 3.91, 18.22], [-2.25, 8.87, 18.14], [7.01, 9.3, 18.16], [8.81, 5.34, 18.18], [8.02, 1.44, 19.58], [1.52, 10.13, 19.57], [10.82, 0.19, 19.59], [9.06, -0.01, 19.61], [2.26, 6.8, 19.61], [6.56, 6.42, 19.63], [4.73, 10.34, 19.61], [1.21, 5.37, 19.6], [1.53, 2.31, 19.58], [4.04, 4.11, 19.62], [2.26, 3.93, 19.64], [-4.54, 10.73, 19.58], [-0.24, 10.32, 19.54], [4.75, 2.48, 19.57], [-5.6, 9.31, 19.61], [8.32, 6.22, 19.6], [-2.78, 8.03, 19.58], [-4.55, 7.85, 19.64], [9.04, 2.89, 19.64], [-0.25, 2.47, 19.64], [-2.04, 6.41, 19.64], [-0.22, 11.89, 12.81]], "top_of_the_easiest_route_A": [[-5.7, 11.15, 1.58], [-0.18, 1.79, 1.44], [-1.62, 4.13, 1.64], [-2.97, 6.34, 1.38], [-4.31, 8.73, 1.58], [-3.0, 11.2, 1.44], [2.47, 1.74, 1.69], [0.95, 4.2, 1.37], [-0.32, 6.56, 1.46], [-1.6, 8.89, 1.68], [-0.25, 11.19, 1.43], [5.17, 1.8, 1.44], [3.69, 4.16, 1.59], [2.48, 6.6, 1.52], [1.13, 8.88, 1.57], [2.54, 11.29, 1.57], [7.84, 1.79, 1.68], [6.49, 4.16, 1.58], [5.15, 6.51, 1.66], [3.84, 8.86, 1.64], [5.26, 11.12, 1.53], [10.74, 1.87, 1.39], [9.22, 4.05, 1.47], [7.77, 6.46, 1.53], [6.52, 8.82, 1.66], [5.61, 6.45, 21.14], [5.18, 9.52, 21.12], [2.74, 7.61, 21.11], [4.51, 7.86, 21.19], [11.26, 1.14, 21.0], [6.98, 1.46, 20.96], [1.95, 9.21, 21.02], [-1.27, 10.36, 20.98], [5.24, 1.58, 21.0], [2.8, -0.15, 21.0], [4.52, 0.0, 20.96], [4.64, 4.96, 21.06], [0.15, 5.29, 21.01], [2.03, 1.41, 20.97], [-1.24, 2.53, 21.11], [-1.59, 5.54, 21.11], [9.57, 3.73, 21.11], [-2.28, 3.93, 21.22], [-2.25, 8.92, 20.96], [6.96, 9.41, 21.05], [8.92, 5.37, 21.01], [7.89, 1.44, 22.43], [1.34, 10.04, 22.41], [10.64, 0.28, 22.38], [8.87, -0.08, 22.37], [2.16, 6.59, 22.36], [6.79, 6.45, 22.38], [4.59, 10.53, 22.36], [1.22, 5.18, 22.38], [1.6, 2.21, 22.44], [4.23, 4.0, 22.45], [2.43, 3.82, 22.38], [-4.42, 10.78, 22.41], [-0.33, 10.41, 22.4], [4.72, 2.36, 22.41], [-5.6, 9.54, 22.44], [8.48, 6.34, 22.39], [-2.73, 8.15, 22.43], [-4.55, 8.06, 22.38], [9.01, 2.8, 22.5], [-0.15, 2.51, 22.5], [-2.12, 6.49, 22.5], [-4.34, 10.4, 3.75], [1.07, 1.0, 3.8], [-0.28, 3.36, 3.78], [-1.62, 5.73, 3.79], [-2.98, 8.05, 3.82], [-1.63, 10.47, 3.75], [3.85, 0.98, 3.75], [2.42, 3.36, 3.82], [1.06, 5.71, 3.64], [-0.26, 8.07, 3.79], [1.09, 10.45, 3.75], [6.49, 0.98, 3.75], [5.14, 3.35, 3.74], [3.76, 5.72, 3.78], [2.42, 8.09, 3.78], [3.83, 10.46, 3.77], [9.26, 1.03, 3.83], [7.89, 3.38, 3.78], [6.52, 5.7, 3.79], [5.16, 8.07, 3.82], [6.54, 10.43, 3.8], [11.97, 1.03, 3.64], [10.61, 3.38, 3.8], [9.27, 5.7, 3.65], [7.9, 8.04, 3.77], [-3.01, 9.65, 5.98], [2.42, 0.23, 5.98], [1.05, 2.59, 5.98], [-0.26, 4.93, 5.96], [-1.63, 7.3, 6.0], [-0.28, 9.66, 6.0], [5.16, 0.24, 6.01], [3.79, 2.58, 5.96], [2.43, 4.96, 5.96], [1.1, 7.3, 6.0], [2.44, 9.66, 5.98], [7.87, 0.23, 5.98], [6.53, 2.58, 5.96], [5.14, 4.92, 5.96], [3.78, 7.3, 6.01], [5.16, 9.65, 6.03], [10.61, 0.22, 6.0], [9.24, 2.61, 5.99], [7.88, 4.96, 5.98], [6.52, 7.28, 6.0], [-5.72, 9.65, 5.98], [-0.3, 0.22, 6.0], [-1.65, 2.56, 5.97], [-3.0, 4.96, 5.98], [-4.37, 7.29, 5.96], [-1.64, 8.92, 8.24], [-3.03, 11.23, 8.13], [2.41, 1.82, 8.17], [1.07, 4.18, 8.17], [-0.28, 6.52, 8.16], [1.07, 8.86, 8.17], [-0.27, 11.24, 8.25], [5.17, 1.82, 8.16], [3.78, 4.16, 8.16], [2.4, 6.52, 8.34], [3.78, 8.86, 8.2], [2.44, 11.21, 8.17], [7.89, 1.82, 8.18], [6.52, 4.16, 8.16], [5.14, 6.48, 8.18], [6.5, 8.86, 8.22], [5.15, 11.18, 8.32], [10.61, 1.83, 8.2], [9.25, 4.19, 8.22], [7.89, 6.55, 8.27], [-4.37, 8.85, 8.23], [-5.76, 11.24, 8.22], [-0.3, 1.79, 8.23], [-1.63, 4.18, 8.15], [-3.06, 6.56, 8.21], [-0.27, 8.1, 10.38], [-1.65, 10.66, 10.49], [3.78, 1.07, 10.26], [2.42, 3.38, 10.3], [0.94, 5.67, 10.57], [2.33, 8.01, 10.68], [1.14, 10.41, 10.41], [6.74, 1.03, 10.43], [5.22, 3.31, 10.42], [3.8, 5.58, 10.47], [5.06, 8.0, 10.33], [3.76, 10.35, 10.66], [9.28, 1.04, 10.32], [7.92, 3.39, 10.41], [6.52, 5.7, 10.37], [7.8, 8.17, 10.51], [6.53, 10.54, 10.69], [11.85, 0.98, 10.4], [10.67, 3.44, 10.42], [9.2, 5.84, 10.52], [-2.99, 8.19, 10.54], [-4.39, 10.48, 10.32], [1.16, 1.1, 10.5], [-0.25, 3.29, 10.41], [-1.69, 5.85, 10.26], [5.79, 6.27, 12.47], [5.28, 9.46, 12.44], [3.24, 6.87, 12.51], [4.79, 7.78, 12.47], [11.79, 0.96, 12.52], [6.86, 1.28, 12.52], [2.24, 9.64, 11.98], [-0.85, 9.39, 12.27], [5.25, 1.81, 12.37], [-4.15, 11.51, 12.41], [4.33, 0.26, 12.1], [4.27, 5.37, 12.64], [0.17, 5.38, 12.53], [1.72, 1.18, 12.51], [-1.1, 2.55, 12.49], [-1.56, 5.47, 12.51], [9.39, 3.72, 12.45], [-2.37, 3.8, 12.52], [-2.37, 8.65, 12.48], [7.06, 9.23, 12.36], [9.01, 5.38, 12.53], [8.0, 1.37, 13.78], [1.68, 10.15, 13.67], [10.92, 0.16, 13.8], [9.14, 0.01, 13.7], [2.26, 6.71, 13.92], [6.64, 6.26, 13.95], [4.79, 10.3, 13.88], [1.18, 5.29, 13.88], [1.51, 2.25, 13.82], [3.94, 4.13, 13.87], [2.23, 3.87, 13.77], [-4.49, 10.63, 13.88], [-0.11, 10.02, 13.72], [4.73, 2.57, 13.85], [-5.54, 9.25, 13.82], [8.38, 6.18, 13.89], [-2.85, 7.89, 13.89], [-4.58, 7.8, 13.87], [8.98, 2.83, 13.88], [-0.19, 2.6, 13.96], [-2.09, 6.32, 13.94], [5.58, 6.35, 15.33], [5.28, 9.43, 15.31], [2.78, 7.64, 15.28], [4.55, 7.8, 15.26], [11.37, 1.01, 15.27], [7.03, 1.39, 15.26], [2.12, 9.28, 15.18], [-1.19, 10.24, 15.16], [5.27, 1.6, 15.23], [-4.0, 11.55, 15.26], [4.58, -0.05, 15.12], [4.51, 4.95, 15.32], [0.21, 5.35, 15.34], [2.05, 1.4, 15.28], [-1.22, 2.47, 15.34], [-1.56, 5.49, 15.35], [9.54, 3.7, 15.31], [-2.29, 3.87, 15.32], [-2.26, 8.82, 15.26], [7.03, 9.27, 15.27], [8.85, 5.31, 15.34], [8.02, 1.4, 16.7], [1.56, 10.12, 16.64], [10.84, 0.16, 16.7], [9.07, -0.03, 16.67], [2.25, 6.81, 16.74], [6.57, 6.37, 16.76], [4.77, 10.31, 16.73], [1.22, 5.35, 16.74], [1.55, 2.28, 16.71], [4.03, 4.08, 16.74], [2.26, 3.91, 16.73], [-4.52, 10.71, 16.71], [-0.21, 10.27, 16.62], [4.78, 2.46, 16.69], [-5.57, 9.26, 16.72], [8.34, 6.2, 16.75], [-2.76, 8.0, 16.72], [-4.53, 7.82, 16.74], [9.05, 2.85, 16.75], [-0.22, 2.45, 16.77], [-2.04, 6.38, 16.77], [5.57, 6.4, 18.2], [5.25, 9.46, 18.19], [2.76, 7.66, 18.18], [4.53, 7.84, 18.2], [11.34, 1.02, 18.15], [7.03, 1.43, 18.14], [2.03, 9.27, 18.12], [-1.21, 10.32, 18.09], [5.25, 1.6, 18.13], [-4.03, 11.57, 18.14], [4.54, -0.02, 18.09], [4.55, 4.95, 18.18], [0.22, 5.37, 18.18], [2.03, 1.42, 18.15], [-1.23, 2.47, 18.2], [-1.55, 5.53, 18.21], [9.56, 3.72, 18.19], [-2.27, 3.91, 18.22], [-2.25, 8.87, 18.14], [7.02, 9.3, 18.16], [8.82, 5.34, 18.18], [8.02, 1.44, 19.58], [1.53, 10.13, 19.56], [10.82, 0.18, 19.59], [9.06, -0.01, 19.61], [2.26, 6.8, 19.61], [6.57, 6.42, 19.63], [4.74, 10.34, 19.61], [1.21, 5.37, 19.6], [1.53, 2.31, 19.58], [4.05, 4.11, 19.62], [2.26, 3.93, 19.64], [-4.54, 10.73, 19.58], [-0.23, 10.32, 19.54], [4.76, 2.48, 19.57], [-5.6, 9.3, 19.61], [8.33, 6.22, 19.6], [-2.78, 8.03, 19.58], [-4.55, 7.85, 19.64], [9.05, 2.88, 19.64], [-0.24, 2.47, 19.64], [-2.04, 6.41, 19.64], [5.94, 11.74, 11.96]]}, "notes_on_the_results": {"doubts": ["For H as an interstitial, at the interface: its lowest form also has Si of the clean cell over 0.7 Å from any site, as when the guest pushes an atom aside or takes its place, or the other material flexes. Its routes don't pass that form, so its barriers assume equilibrium between the forms, and leaving it may take more."]}, "run_times": ["search for forms and paths on the learned potential PET-MAD, 13 runs (108 to 294 atoms): 3 to 3,204 s each on 8 vCPUs (AMD EPYC, AMD EPYC 9755, Intel Xeon).", "search for forms and paths on the learned potential PET-MAD, 2 runs (293 to 294 atoms): 53 to 18,996 s each on 16 vCPUs (AMD EPYC 9755, Intel Xeon).", "r²SCAN relaxations of forms, paths and saddles in the DFT code, 30 runs (293 to 294 atoms): 66 to 4,129 s each on 16 vCPUs (AMD EPYC, AMD EPYC 9755, Intel Xeon, Intel Xeon 6975P-C, Intel Xeon Platinum 8375C).", "force constants on the learned potential PET-MAD, from which DFT's optimiser starts (293 atoms): 144 s on 8 vCPUs (AMD EPYC 9755).", "r²SCAN relaxations of forms, paths and saddles in the DFT code (293 atoms): 41 s on one H100.", "r²SCAN single point, with a search for lower electronic states, in the DFT code, 16 runs (293 to 294 atoms): 102 to 116 s each on one H100.", "PBEsol stresses of the perfect crystal, for its lattice, in the DFT code (1 atoms): 5 s on 16 vCPUs (AMD EPYC).", "PBEsol single point, with a search for lower electronic states, in the DFT code, 10 runs (108 to 294 atoms): 21 to 50 s each on one H100.", "RPBE stresses of the perfect crystal, for its lattice, in the DFT code (1 atoms): 5 s on 16 vCPUs (AMD EPYC).", "RPBE single point, with a search for lower electronic states, in the DFT code, 9 runs (108 to 294 atoms): 25 to 55 s each on one H100.", "r²SCAN single point, with a search for lower electronic states, in the DFT code, 2 runs (108 to 293 atoms): 49 to 99 s each on one H200.", "PBEsol single point, with a search for lower electronic states, in the DFT code, 2 runs (108 to 293 atoms): 20 to 51 s each on one H200.", "RPBE single point, with a search for lower electronic states, in the DFT code, 2 runs (108 to 293 atoms): 27 to 45 s each on one H200.", "r²SCAN relaxations of forms, paths and saddles in the DFT code, 4 runs (108 to 109 atoms): 270 to 556 s each on 8 vCPUs (AMD EPYC, Intel Xeon).", "r²SCAN single point, with a search for lower electronic states, in the DFT code, 4 runs (108 to 109 atoms): 322 to 1,047 s each on 16 vCPUs (AMD EPYC, Intel Xeon).", "PBEsol single point, with a search for lower electronic states, in the DFT code (109 atoms): 153 s on 16 vCPUs (Intel Xeon 6975P-C).", "RPBE single point, with a search for lower electronic states, in the DFT code, 2 runs (109 atoms): 150 to 152 s each on 16 vCPUs (Intel Xeon 6975P-C)."]}